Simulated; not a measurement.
{"formula": "NaOsF8", "space_group": "P4/nmm", "property": "magnetic ground state among collinear orders", "method": {"name": "r²SCAN", "program": "dft", "known_error": "On insulators without a U in our tests, it told rightly whether a magnet has a net moment or is an antiferromagnet in 124 of 135, missed measured ordered moments by 0.4 μB on average, and gave an order to 9 of 22 that really have none. Its competing phases and elements may have used any of our builds. Put on one zero, their energies agreed within 0.13 meV per atom in nine of ten, but about one magnetic run in fifty ended in another state."}, "notes": ["The moments are spins alone, and a site's is that within a sphere whose radius is about 0.4 of its atom's shortest bond. That holds only a third to three quarters of a 4d or 5d ion's spin.", "A label such as F1 counts that element's sites, in the structure's order.", "The values with spin–orbit coupling rest on a further run, with no atom moved and the spins started along c. All the others leave it out.", "The magnetic orders were compared without spin–orbit coupling, which is strong on Os, and can change which is lowest."], "caution": "Some of these results are doubtful; see the notes after them.", "structure": {"origin_choice": 2, "cell": {"a": 7.114, "c": 4.799}, "sites": [["Na", "2a", 0.75, 0.25, 0], ["Os", "2c", 0.25, 0.25, 0.3994], ["F", "8i", 0.25, 0.0231, 0.6057], ["F", "8j", 0.0911, 0.0911, 0.1828]], "relaxed_in": "r²SCAN", "starting_structure": "a guess, made by putting other elements into another crystal's structure, and relaxing or resizing it with learned potentials"}, "values": {"magnetic_order": "antiferromagnetic", "kind_of_order_is_decided_in_this_method": true, "net_moment_μB_per_formula_unit": 0.0, "site_moments_μB": {"Os": [0.47, -0.47], "F1": [0.03, -0.03]}, "with_spin_orbit": {"sizes_of_spin_moments_μB": {"Os": 0.46}}, "without_it_on_the_same_k_points": {"sizes_of_spin_moments_μB": {"Os": 0.47}}, "list_of_orders": [{"order": "the ground state's order (spins opposed in all of the Os–Os pairs at 4.81 Å, none at 5.12 Å and none at 7.11 Å)", "energy_meV_per_magnetic_atom": -3.9}, {"order": "spins opposed in all of the Os–Os pairs at 4.81 Å, half at 5.12 Å and half at 7.11 Å", "energy_meV_per_magnetic_atom": -3.6}, {"order": "spins opposed in all of the Os–Os pairs at 4.81 Å, half at 5.12 Å and all at 7.11 Å", "energy_meV_per_magnetic_atom": -3.6}, {"order": "spins opposed in all of the Os–Os pairs at 4.81 Å, all at 5.12 Å and none at 7.11 Å", "energy_meV_per_magnetic_atom": -3.2}, {"order": "parallel spins", "energy_meV_per_magnetic_atom": 0}]}, "ground_state": {"method": "r²SCAN", "program": "dft", "energy_above_hull_meV_per_atom": 0}, "notes_on_the_results": {"notes": ["By their coarse meshes of k-points, the list's energies can be several meV off.", "Spins are opposed in all of the Os–Os pairs at 4.80 Å and in none at 5.12 Å. The spins form (001) layers 1.0 to 3.8 Å apart, two up and two down.", "This is the lowest state found from nine collinear starts. The list's distances and energies, per Os, are from rougher runs with fewer k-points, on the structure relaxed from parallel spins. With the two compared states relaxed and with the full k-points, this state lies 4.0 meV per Os below parallel spins. The list leaves out further states, from +0.2 up.", "Without a U, the gap in r²SCAN of a compound with moments on an open d shell can be several times too narrow."]}}